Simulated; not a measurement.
{"series": "Diffusion of Mg in place of Ni, with one Ni vacancy, along grain boundaries of NiSi (MnP type)", "what_changes": "the boundary", "about": "These values are gathered from the members' own records, and the series may have further members that aren't given here. A pair of members is compared in the methods that have both. The methods disagree on it if two put it in opposite orders, each by more than any stated margin, and it's otherwise too close to tell if one is within that margin. Signs are counted likewise. A percentage is null where the mean size is within the margin. Agreement between methods doesn't show that they're right.", "quantities": [{"quantity": "migration barrier in the easiest direction, in eV", "methods_and_checks": ["r²SCAN forms and saddles in the DFT code, from a learned potential's search, with the other methods as single points on those structures, scaled to their own lattices. They're at 0 K, with one defect in a small periodic cell. Each migration barrier counts from the lowest state in its own cell, so a boundary that binds the mover can have a higher one than the crystal and still carry more. A migration barrier leaves out the cost of forming the defect. Antisites weren't sought beside a guest, while one of the host's own defects stands for any small group that was found with that atom less or more. Too few measurements could be compared to pass or fail our migration barriers in conducting compounds. The mean error of r²SCAN was 1.56 eV for 3 loosely measured activation energies of guests in films of TiN (205% of their size, with all of ours too high). Such measurements disagree widely, and a film may have open gaps between its grains."], "members": [{"member": "(011) twin boundary", "note": "For Mg in place of Ni, with one Ni vacancy, at the boundary: in this narrow cell it can travel through its periodic image, by a closed row of displaced atoms or by leaving a part of itself behind, which is no lone defect's route. Such forms, and the hops whose proposed paths do so, were set aside. For Mg in place of Ni, with one Ni vacancy, at the boundary: its route along [100] passes a form with an atom on another element's site, and such routes weren't sought systematically.", "r²SCAN": 2.46, "PBEsol": 2.42, "RPBE": 2.21}, {"member": "(101) twin boundary", "note": "For Mg in place of Ni, with one Ni vacancy, at the boundary: its route along [010] passes a form with an atom on another element's site, and such routes weren't sought systematically. At the boundary a lone Ni vacancy's lowest route passes through antisites in r²SCAN. Those weren't sought systematically beside the guest, so the guest's barrier may be too high, and its values don't compare with that vacancy's.", "r²SCAN": 1.97, "PBEsol": 1.78, "RPBE": 1.68}, {"member": "(110) twin boundary", "note": "At the boundary its lowest form is Si on Ni and an empty site of Si, which in r²SCAN is 0.54 eV under the lowest listed one with no antisite. For Mg in place of Ni, with one Ni vacancy, at the boundary: its lowest form has an atom on another element's site, and might come apart. Such forms weren't sought systematically, so other cells may have one that was missed. In r²SCAN, at the relaxations' settings, it lies 0.45 eV under the lowest relaxed form with none, from which its barriers would be that much lower. For Mg in place of Ni, with one Ni vacancy, at the boundary: its route along [001] passes a form with an atom on another element's site, and such routes weren't sought systematically.", "r²SCAN": 2.26, "PBEsol": 2.15, "RPBE": 1.95}], "agreement": {"margin": 0.05, "all methods": {"on_each_member's_sign": {"agree": 3, "disagree": 0}, "on_each_pair's_order": {"agree": 3, "disagree": 0}}, "PBEsol against r²SCAN": {"on_each_member's_sign": {"agree": 3, "disagree": 0}, "on_each_pair's_order": {"agree": 3, "disagree": 0}, "mean_difference": -0.113, "mean_absolute_difference_as_percent_of_the_mean_size": 5.1, "mean_absolute_difference_in_changes_between_members_as_percent_of_their_mean_size": 30.6}, "RPBE against r²SCAN": {"on_each_member's_sign": {"agree": 3, "disagree": 0}, "on_each_pair's_order": {"agree": 3, "disagree": 0}, "mean_difference": -0.283, "mean_absolute_difference_as_percent_of_the_mean_size": 12.7, "mean_absolute_difference_in_changes_between_members_as_percent_of_their_mean_size": 12.2}}}, {"quantity": "segregation energy of the lowest state, in eV (negative where it's bound)"}, {"quantity": "migration barrier in the easiest direction less the perfect crystal's, in eV", "methods_and_checks": ["r²SCAN forms and saddles in the DFT code, from a learned potential's search, with the other methods as single points on those structures, scaled to their own lattices. They're at 0 K, with one defect in a small periodic cell. Each migration barrier counts from the lowest state in its own cell, so a boundary that binds the mover can have a higher one than the crystal and still carry more. A migration barrier leaves out the cost of forming the defect. Antisites weren't sought beside a guest, while one of the host's own defects stands for any small group that was found with that atom less or more. Too few measurements could be compared to pass or fail our migration barriers in conducting compounds. The mean error of r²SCAN was 1.56 eV for 3 loosely measured activation energies of guests in films of TiN (205% of their size, with all of ours too high). Such measurements disagree widely, and a film may have open gaps between its grains."], "members": [{"member": "(011) twin boundary", "note": "For Mg in place of Ni, with one Ni vacancy, at the boundary: in this narrow cell it can travel through its periodic image, by a closed row of displaced atoms or by leaving a part of itself behind, which is no lone defect's route. Such forms, and the hops whose proposed paths do so, were set aside. For Mg in place of Ni, with one Ni vacancy, at the boundary: its route along [100] passes a form with an atom on another element's site, and such routes weren't sought systematically. For Mg in place of Ni, with one Ni vacancy, in the perfect crystal: its route in any direction passes a form with an atom on another element's site, and such routes weren't sought systematically.", "r²SCAN": 0.07, "PBEsol": 0.14, "RPBE": 0.14}, {"member": "(101) twin boundary", "note": "For Mg in place of Ni, with one Ni vacancy, at the boundary: its route along [010] passes a form with an atom on another element's site, and such routes weren't sought systematically. For Mg in place of Ni, with one Ni vacancy, in the perfect crystal: its route in any direction passes a form with an atom on another element's site, and such routes weren't sought systematically. At the boundary a lone Ni vacancy's lowest route passes through antisites in r²SCAN. Those weren't sought systematically beside the guest, so the guest's barrier may be too high, and its values don't compare with that vacancy's.", "r²SCAN": -0.42, "PBEsol": -0.5, "RPBE": -0.4}, {"member": "(110) twin boundary", "note": "At the boundary its lowest form is Si on Ni and an empty site of Si, which in r²SCAN is 0.54 eV under the lowest listed one with no antisite. For Mg in place of Ni, with one Ni vacancy, at the boundary: its lowest form has an atom on another element's site, and might come apart. Such forms weren't sought systematically, so other cells may have one that was missed. In r²SCAN, at the relaxations' settings, it lies 0.45 eV under the lowest relaxed form with none, from which its barriers would be that much lower. For Mg in place of Ni, with one Ni vacancy, at the boundary: its route along [001] passes a form with an atom on another element's site, and such routes weren't sought systematically. For Mg in place of Ni, with one Ni vacancy, in the perfect crystal: its route in any direction passes a form with an atom on another element's site, and such routes weren't sought systematically.", "r²SCAN": -0.13, "PBEsol": -0.13, "RPBE": -0.12}], "agreement": {"margin": 0.05, "all methods": {"on_each_member's_sign": {"agree": 3, "disagree": 0}, "on_each_pair's_order": {"agree": 3, "disagree": 0}}, "PBEsol against r²SCAN": {"on_each_member's_sign": {"agree": 3, "disagree": 0}, "on_each_pair's_order": {"agree": 3, "disagree": 0}, "mean_difference": -0.00333, "mean_absolute_difference_as_percent_of_the_mean_size": 24.2, "mean_absolute_difference_in_changes_between_members_as_percent_of_their_mean_size": 30.6}, "RPBE against r²SCAN": {"on_each_member's_sign": {"agree": 3, "disagree": 0}, "on_each_pair's_order": {"agree": 3, "disagree": 0}, "mean_difference": 0.0333, "mean_absolute_difference_as_percent_of_the_mean_size": 16.1, "mean_absolute_difference_in_changes_between_members_as_percent_of_their_mean_size": 12.2}}}, {"quantity": "activation energy of that mover's dilute flux in the easiest direction less the perfect crystal's, in eV (with the segregation energy counted)", "methods_and_checks": ["r²SCAN forms and saddles in the DFT code, from a learned potential's search, with the other methods as single points on those structures, scaled to their own lattices. They're at 0 K, with one defect in a small periodic cell. Each migration barrier counts from the lowest state in its own cell, so a boundary that binds the mover can have a higher one than the crystal and still carry more. A migration barrier leaves out the cost of forming the defect. Antisites weren't sought beside a guest, while one of the host's own defects stands for any small group that was found with that atom less or more. Too few measurements could be compared to pass or fail our migration barriers in conducting compounds. The mean error of r²SCAN was 1.56 eV for 3 loosely measured activation energies of guests in films of TiN (205% of their size, with all of ours too high). Such measurements disagree widely, and a film may have open gaps between its grains. "], "members": [{"member": "(011) twin boundary", "note": "For Mg in place of Ni, with one Ni vacancy, at the boundary: in this narrow cell it can travel through its periodic image, by a closed row of displaced atoms or by leaving a part of itself behind, which is no lone defect's route. Such forms, and the hops whose proposed paths do so, were set aside. For Mg in place of Ni, with one Ni vacancy, at the boundary: its route along [100] passes a form with an atom on another element's site, and such routes weren't sought systematically. For Mg in place of Ni, with one Ni vacancy, in the perfect crystal: its route in any direction passes a form with an atom on another element's site, and such routes weren't sought systematically.", "r²SCAN": -0.88, "PBEsol": -0.78, "RPBE": -0.71}, {"member": "(101) twin boundary", "note": "For Mg in place of Ni, with one Ni vacancy, at the boundary: its route along [010] passes a form with an atom on another element's site, and such routes weren't sought systematically. For Mg in place of Ni, with one Ni vacancy, in the perfect crystal: its route in any direction passes a form with an atom on another element's site, and such routes weren't sought systematically. At the boundary a lone Ni vacancy's lowest route passes through antisites in r²SCAN. Those weren't sought systematically beside the guest, so the guest's barrier may be too high, and its values don't compare with that vacancy's.", "r²SCAN": -3.15, "PBEsol": -2.95, "RPBE": -2.68}, {"member": "(110) twin boundary", "note": "At the boundary its lowest form is Si on Ni and an empty site of Si, which in r²SCAN is 0.54 eV under the lowest listed one with no antisite. For Mg in place of Ni, with one Ni vacancy, at the boundary: its lowest form has an atom on another element's site, and might come apart. Such forms weren't sought systematically, so other cells may have one that was missed. In r²SCAN, at the relaxations' settings, it lies 0.45 eV under the lowest relaxed form with none, from which its barriers would be that much lower. For Mg in place of Ni, with one Ni vacancy, at the boundary: its route along [001] passes a form with an atom on another element's site, and such routes weren't sought systematically. For Mg in place of Ni, with one Ni vacancy, in the perfect crystal: its route in any direction passes a form with an atom on another element's site, and such routes weren't sought systematically.", "r²SCAN": -1.75, "PBEsol": -1.61, "RPBE": -1.56}], "agreement": {"margin": 0.05, "all methods": {"on_each_member's_sign": {"agree": 3, "disagree": 0}, "on_each_pair's_order": {"agree": 3, "disagree": 0}}, "PBEsol against r²SCAN": {"on_each_member's_sign": {"agree": 3, "disagree": 0}, "on_each_pair's_order": {"agree": 3, "disagree": 0}, "mean_difference": 0.147, "mean_absolute_difference_as_percent_of_the_mean_size": 7.6, "mean_absolute_difference_in_changes_between_members_as_percent_of_their_mean_size": 4.4}, "RPBE against r²SCAN": {"on_each_member's_sign": {"agree": 3, "disagree": 0}, "on_each_pair's_order": {"agree": 3, "disagree": 0}, "mean_difference": 0.277, "mean_absolute_difference_as_percent_of_the_mean_size": 14.4, "mean_absolute_difference_in_changes_between_members_as_percent_of_their_mean_size": 13.2}}}]}